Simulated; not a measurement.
{"material": "Pm-3m Ca₃BiN(110) on Pbam Ca₂SnO₄(101)", "family": "junctions of semiconductors and insulators", "design": {"substrate": "Ca2SnO4", "film": "Ca3BiN", "fit": 1}, "method": "One abrupt interface between two stoichiometric slabs in vacuum, at 0 K, with the film strained to the substrate. Indices are on the axes of each space group's standard setting. Each crystal was relaxed beforehand in r²SCAN+rVV10 in VASP. The learned potential PET-MAD ranked its faces and endings, and with D3 chose the arrangement, and but for magnetic metals and some other magnets set the film's thinning and inner displacements and each slab's far face, which DFT holds as they are. r²SCAN+rVV10 in our DFT code (PAW, 480 eV, dipole correction) relaxed up to 6 Å on each side of the interface, and the same atoms of each slab alone, for up to three pairs of endings. The values are those of the pair with the highest work of separation less the cost of its two cuts, which is the potential's less what the bare slabs gain in DFT. Band edges are those of the unstrained bulk crystals in HSE06, plus any spin–orbit shift, lined up by the atoms' potentials in each slab's middle, and followed to the interface along any field there. The spin–orbit shifts of Ca₃BiN are HSE06's own, on that build. They're how far the whole zone's edges move, against the mean potential, when the coupling is turned on. The spin–orbit shifts of Ca₂SnO₄ are from r²SCAN in VASP.", "check_against_measurements": {"summary": "The valence offsets were compared with published measurements on 103 pairs, whatever face was measured, and the conduction offsets on 40, many of them derived from measured gaps. They were 0.91 and 0.93 eV off (root mean square). Half of the valence offsets were within 0.38 eV, but 19 missed by over 1 eV, and the worst by 3.9 eV. Sorted afterwards, those with a face that is said to be made neutral by a partly filled plane, or with a warning of a field, did no better than predicting no change, and those with a gap of over 6 eV were about 1.2 eV off. The work and the dipole are unchecked. About a fifth of the library was added after this comparison: most of its magnets, ordered alloys and semimetals, every crystal of over 24 atoms, and those with Pr, Nd or a noble gas.", "properties": {"valence offset": {"bar": "missed, with a mean error in a change of 0.92 eV, against a bar of 0.35 and 1.76 for predicting no change", "least_change_taken_as_resolved": "0.95 eV"}, "conduction offset": {"bar": "missed, with a mean error in a change of 0.70 eV, against a bar of 0.35 and 1.42 for predicting no change", "least_change_taken_as_resolved": "0.95 eV"}}}, "warnings": ["Nothing tests how far the two crystals would react in time, or whether this interface could be grown. Other faces, endings or oxygen contents can give very different values."], "caution": "Some of these results are doubtful; see the notes after them.", "substrate": {"formula": "Ca2SnO4", "space_group": "Pbam", "lattice_lengths_A": [5.748, 9.68, 3.268], "face": "(101)", "cells_in_the_ending": 1, "outer_planes_before_relaxing": "O, CaO at 0.5 Å, CaSn at 0.9 Å, O₂ at 1.3 Å (the cut goes through a plane of O₃, and leaves it partly filled, with O)", "on_the_relaxed_bare_face": "each element's outermost atom lies at a depth of 0.0 Å for O, 0.2 Å for Ca and 0.6 Å for Sn", "hse06_gap_eV": 4.47, "r2scan_rvv10_gap_without_spin_orbit_coupling_eV": 3.46, "spin_orbit_coupling_included": true, "bare_ionisation_energy_eV": 6.29, "bare_electron_affinity_eV": 1.82}, "film": {"formula": "Ca3BiN", "space_group": "Pm-3m", "lattice_lengths_A": [4.877, 4.877, 4.877], "face": "(110)", "cells_in_the_ending": 1, "outer_planes_before_relaxing": "Ca, CaBiN at 1.7 Å (the cut goes through a plane of Ca₂, and leaves it partly filled, with Ca)", "on_the_relaxed_bare_face": "each element's outermost atom lies at a depth of 0.0 Å for Ca, 1.4 Å for N and 1.4 Å for Bi", "note": "The lattice lengths are the unstrained crystal's, and the bare levels the strained film's.", "hse06_gap_eV": 0.6, "r2scan_rvv10_gap_without_spin_orbit_coupling_eV": 0.7, "spin_orbit_coupling_included": true, "bare_ionisation_energy_eV": 1.47, "bare_electron_affinity_eV": 0.87}, "fit": "2 cells of Ca₃BiN(110) on 1 of Ca₂SnO₄(101), with [1-10] along [10-1], in 64.0 Å² and 161 atoms; the film is strained by −0.8% and −4.1% in the plane and +1.1% along its normal", "values": {"valence_offset_eV": 4.38, "conduction_offset_eV": 0.51, "work_of_separation_J_per_m2": 1.36, "shortest_distance_across_A": 2.19, "interface_dipole_eV": -0.44, "alignment": "staggered (type II), with the lower conduction edge in Ca₂SnO₄ and the higher valence edge in Ca₃BiN"}, "standard_errors": {"valence_offset_eV": 0.2, "conduction_offset_eV": 0.2, "interface_dipole_eV": 0.2}, "definitions": {"valence_offset_eV": "The film's valence edge less the substrate's.", "conduction_offset_eV": "The film's conduction edge less the substrate's.", "work_of_separation_J_per_m2": "The energy to part the interface into two relaxed slabs, with the film still strained.", "shortest_distance_across_A": "The shortest distance between an atom of the substrate and one of the film.", "interface_dipole_eV": "How far joining raises the film's levels against the substrate's, from where a common vacuum level puts them.", "standard_errors": "Rough allowances for tied endings, a field in a slab, charge in r²SCAN's bands or a semimetal's gap on the k-mesh. They aren't statistical, and leave out the method's own error."}, "search": ["the learned potential PET-MAD, with D3's dispersion, relaxed 32 placings, and has a work of separation of 1.44 J/m² for this one", "Ca₂SnO₄ ends, before relaxing and in one cell of its face, in O, CaO at 0.5 Å, CaSn at 0.9 Å, O₂ at 1.3 Å (the cut goes through a plane of O₃, and leaves it partly filled, with O)", "Ca₃BiN ends, before relaxing and in one cell of its face, in Ca, CaBiN at 1.7 Å (the cut goes through a plane of Ca₂, and leaves it partly filled, with Ca)"], "other_endings": [], "bonding": "shortest distance across 2.19 Å (Ca–O, the film's atom first); contacts within 1.17 times their covalent radii and 0.7 Å of both atoms' shortest: Ca–O 7.8 per nm² at 2.19–2.60 Å, N–Ca 1.6 per nm² at 2.58 Å, Bi–Sn 1.6 per nm² at 3.19 Å", "structure": {"cell_A": [[6.612, 0.0, 0.0], [0.0, 9.68, 0.0], [0.0, 0.0, 56.0]], "symbols": "O O Ca Sn Ca O O O O Ca Sn Ca O O O O Ca Sn Ca O O O O Ca Sn Ca O O O O Ca Sn Ca O O O O Ca Sn Ca O O O O Ca Sn Ca O O O O Ca Sn Ca O O O O Ca Sn Ca O O O O Ca Sn Ca O O O O Ca Sn Ca O O O O Ca Sn Ca O O O O Ca Sn Ca O O Ca Ca Bi N Ca Ca Ca Bi N Ca Ca Ca Bi N Ca Ca Ca Bi N Ca Ca Ca Bi N Ca Ca Ca Bi N Ca Ca Ca Bi N Ca Ca Ca Bi N Ca Ca Ca Bi N Ca Ca Ca Bi N Ca Ca Ca Bi N Ca Ca Ca Bi N Ca Ca Ca Bi N Ca Ca Ca Bi N Ca", "substrate_atoms": 91, "positions_from_the_learned_potential_A": [[1.82, 4.42, 6.72], [5.6, 3.1, 6.72], [2.65, 6.39, 6.95], [6.51, 4.74, 7.28], [3.4, 2.91, 7.18], [0.43, 6.71, 7.38], [4.24, 0.36, 7.89], [4.54, 5.5, 7.88], [1.66, 1.76, 8.17], [5.3, 7.93, 8.29], [2.44, 0.05, 8.74], [6.0, 1.69, 8.52], [2.93, 7.76, 8.79], [0.11, 4.41, 9.31], [0.43, 9.14, 9.31], [4.08, 3.01, 9.48], [1.09, 6.63, 9.75], [4.74, 4.87, 9.91], [1.83, 3.11, 10.11], [5.44, 6.75, 10.32], [2.65, 0.42, 10.74], [2.83, 5.35, 10.71], [0.0, 1.85, 10.92], [3.62, 7.9, 11.17], [0.64, 9.67, 11.37], [4.36, 1.8, 11.51], [1.34, 7.8, 11.75], [5.1, 4.36, 11.98], [5.33, 9.21, 12.12], [2.47, 2.97, 12.37], [6.11, 6.6, 12.56], [3.15, 4.84, 12.76], [0.2, 3.08, 12.96], [3.84, 6.71, 13.15], [0.98, 0.48, 13.41], [1.21, 5.32, 13.54], [4.97, 1.87, 13.79], [2.0, 7.92, 13.98], [5.65, 0.0, 14.18], [2.7, 1.76, 14.38], [6.34, 7.81, 14.57], [3.48, 4.36, 14.83], [3.71, 9.21, 14.96], [0.86, 2.97, 15.21], [4.5, 6.6, 15.4], [1.54, 4.84, 15.6], [5.2, 3.08, 15.8], [2.22, 6.71, 15.99], [5.98, 0.48, 16.25], [6.21, 5.32, 16.38], [3.35, 1.87, 16.63], [0.38, 7.92, 16.82], [4.04, 0.0, 17.02], [1.08, 1.76, 17.22], [4.72, 7.81, 17.41], [1.87, 4.36, 17.67], [2.1, 9.21, 17.8], [5.85, 2.97, 18.05], [2.88, 6.6, 18.24], [6.54, 4.84, 18.44], [3.58, 3.08, 18.64], [0.61, 6.71, 18.83], [4.36, 0.48, 19.09], [4.6, 5.32, 19.26], [1.73, 1.89, 19.48], [5.36, 7.89, 19.64], [2.43, 0.02, 19.8], [6.07, 1.79, 20.03], [3.07, 7.82, 20.26], [0.26, 4.34, 20.52], [0.46, 9.23, 20.54], [4.26, 2.93, 20.93], [1.25, 6.54, 21.1], [4.94, 4.83, 21.3], [1.98, 3.07, 21.49], [5.65, 6.69, 21.72], [2.68, 0.54, 21.89], [2.96, 5.26, 21.99], [0.15, 1.94, 22.48], [3.76, 8.05, 22.45], [0.7, 9.68, 22.51], [4.43, 1.7, 22.92], [1.5, 8.04, 23.32], [5.16, 4.25, 23.35], [5.48, 9.29, 23.27], [2.63, 2.96, 23.81], [6.2, 6.88, 24.09], [3.28, 4.93, 24.04], [0.31, 3.31, 24.39], [4.01, 6.78, 24.24], [1.31, 5.37, 24.68], [2.5, 2.6, 49.28], [0.5, 0.18, 47.97], [3.88, 0.18, 47.87], [0.79, 2.6, 47.91], [5.54, 2.6, 46.33], [2.23, 2.6, 46.05], [3.97, 0.18, 44.45], [0.63, 0.18, 44.42], [3.97, 2.6, 44.43], [2.32, 2.6, 42.72], [5.62, 2.6, 42.72], [0.66, 0.18, 40.97], [3.97, 0.18, 40.97], [0.66, 2.6, 40.97], [5.62, 2.6, 39.23], [2.32, 2.6, 39.23], [3.97, 0.18, 37.49], [0.66, 0.18, 37.49], [3.97, 2.6, 37.49], [2.32, 2.6, 35.75], [5.62, 2.6, 35.75], [0.66, 0.18, 34.0], [3.97, 0.18, 34.0], [0.66, 2.6, 34.0], [5.62, 2.6, 32.26], [2.32, 2.6, 32.26], [4.0, 0.18, 30.53], [0.64, 0.19, 30.6], [3.96, 2.6, 30.55], [2.22, 2.57, 28.94], [5.58, 2.62, 28.63], [0.44, 0.18, 26.96], [3.91, 0.08, 27.25], [0.78, 2.6, 26.86], [2.83, 2.45, 25.95], [2.5, 7.44, 49.28], [0.5, 5.02, 47.97], [3.88, 5.02, 47.87], [0.79, 7.44, 47.91], [5.54, 7.44, 46.33], [2.23, 7.44, 46.05], [3.97, 5.02, 44.45], [0.63, 5.02, 44.42], [3.97, 7.44, 44.43], [2.32, 7.44, 42.72], [5.62, 7.44, 42.72], [0.66, 5.02, 40.97], [3.97, 5.02, 40.97], [0.66, 7.44, 40.97], [5.62, 7.44, 39.23], [2.32, 7.44, 39.23], [3.97, 5.02, 37.49], [0.66, 5.02, 37.49], [3.97, 7.44, 37.49], [2.32, 7.44, 35.75], [5.62, 7.44, 35.75], [0.66, 5.02, 34.0], [3.97, 5.02, 34.0], [0.66, 7.44, 34.0], [5.62, 7.44, 32.26], [2.32, 7.44, 32.26], [3.97, 5.02, 30.53], [0.65, 5.02, 30.55], [3.97, 7.43, 30.57], [2.23, 7.51, 28.87], [5.56, 7.42, 28.67], [0.75, 5.14, 26.96], [4.04, 5.01, 27.17], [0.7, 7.53, 27.08], [2.4, 7.58, 25.49]], "relaxed_positions_A": [[1.82, 4.42, 6.72], [5.6, 3.1, 6.72], [2.65, 6.39, 6.95], [6.51, 4.74, 7.28], [3.4, 2.91, 7.18], [0.43, 6.71, 7.38], [4.24, 0.36, 7.89], [4.54, 5.5, 7.88], [1.66, 1.76, 8.17], [5.3, 7.93, 8.29], [2.44, 0.05, 8.74], [6.0, 1.69, 8.52], [2.93, 7.76, 8.79], [0.11, 4.41, 9.31], [0.43, 9.14, 9.31], [4.08, 3.01, 9.48], [1.09, 6.63, 9.75], [4.74, 4.87, 9.91], [1.83, 3.11, 10.11], [5.44, 6.75, 10.32], [2.65, 0.42, 10.74], [2.83, 5.35, 10.71], [0.0, 1.85, 10.92], [3.62, 7.9, 11.17], [0.64, 9.67, 11.37], [4.36, 1.8, 11.51], [1.34, 7.8, 11.75], [5.1, 4.36, 11.98], [5.33, 9.21, 12.12], [2.47, 2.97, 12.37], [6.11, 6.6, 12.56], [3.15, 4.84, 12.76], [0.2, 3.08, 12.96], [3.84, 6.71, 13.15], [0.98, 0.48, 13.41], [1.21, 5.32, 13.54], [4.97, 1.87, 13.79], [2.0, 7.92, 13.98], [5.65, 0.0, 14.18], [2.7, 1.76, 14.38], [6.34, 7.81, 14.57], [3.48, 4.36, 14.83], [3.71, 9.21, 14.96], [0.86, 2.97, 15.21], [4.5, 6.6, 15.4], [1.54, 4.84, 15.6], [5.2, 3.08, 15.8], [2.22, 6.71, 15.99], [5.98, 0.48, 16.25], [6.21, 5.32, 16.38], [3.35, 1.87, 16.63], [0.38, 7.92, 16.82], [4.04, 0.0, 17.02], [1.08, 1.76, 17.22], [4.72, 7.81, 17.41], [1.87, 4.36, 17.67], [2.1, 9.21, 17.8], [5.85, 2.97, 18.05], [2.88, 6.6, 18.24], [6.54, 4.84, 18.44], [3.58, 3.08, 18.64], [0.61, 6.71, 18.83], [4.36, 0.48, 19.09], [4.6, 5.32, 19.22], [1.73, 1.88, 19.46], [5.36, 7.87, 19.66], [2.43, 0.01, 19.82], [6.07, 1.8, 20.04], [3.07, 7.82, 20.25], [0.25, 4.34, 20.5], [0.46, 9.22, 20.53], [4.25, 2.94, 20.87], [1.24, 6.56, 21.16], [4.93, 4.83, 21.3], [1.97, 3.08, 21.49], [5.63, 6.69, 21.7], [2.68, 0.54, 21.86], [2.96, 5.26, 21.97], [0.15, 1.94, 22.42], [3.78, 8.04, 22.45], [0.71, 9.69, 22.51], [4.43, 1.72, 22.87], [1.52, 8.05, 23.31], [5.12, 4.17, 23.3], [5.49, 9.3, 23.25], [2.59, 2.95, 23.78], [6.2, 7.03, 24.29], [3.27, 4.91, 24.02], [0.28, 3.31, 24.41], [4.03, 6.75, 24.22], [1.3, 5.37, 24.64], [2.51, 2.59, 49.26], [0.5, 0.17, 47.95], [3.89, 0.17, 47.86], [0.8, 2.59, 47.89], [5.54, 2.59, 46.31], [2.24, 2.59, 46.04], [3.98, 0.17, 44.43], [0.63, 0.17, 44.41], [3.98, 2.59, 44.41], [2.32, 2.59, 42.7], [5.63, 2.59, 42.7], [0.67, 0.17, 40.96], [3.98, 0.17, 40.96], [0.67, 2.59, 40.96], [5.63, 2.59, 39.21], [2.32, 2.59, 39.21], [3.98, 0.17, 37.47], [0.67, 0.17, 37.47], [3.98, 2.59, 37.47], [2.32, 2.59, 35.73], [5.63, 2.59, 35.73], [0.67, 0.17, 33.99], [3.98, 0.17, 33.99], [0.67, 2.59, 33.99], [5.63, 2.59, 32.24], [2.32, 2.59, 32.24], [4.0, 0.16, 30.52], [0.64, 0.18, 30.52], [3.98, 2.59, 30.5], [2.24, 2.57, 28.91], [5.58, 2.61, 28.64], [0.49, 0.18, 26.99], [3.95, 0.06, 27.22], [0.8, 2.6, 26.84], [2.84, 2.43, 25.9], [2.51, 7.43, 49.26], [0.5, 5.01, 47.95], [3.89, 5.01, 47.86], [0.8, 7.43, 47.89], [5.54, 7.43, 46.31], [2.24, 7.43, 46.04], [3.98, 5.01, 44.43], [0.63, 5.01, 44.41], [3.98, 7.43, 44.41], [2.32, 7.43, 42.7], [5.63, 7.43, 42.7], [0.67, 5.01, 40.96], [3.98, 5.01, 40.96], [0.67, 7.43, 40.96], [5.63, 7.43, 39.21], [2.32, 7.43, 39.21], [3.98, 5.01, 37.47], [0.67, 5.01, 37.47], [3.98, 7.43, 37.47], [2.32, 7.43, 35.73], [5.63, 7.43, 35.73], [0.67, 5.01, 33.99], [3.98, 5.01, 33.99], [0.67, 7.43, 33.99], [5.63, 7.43, 32.24], [2.32, 7.43, 32.24], [3.98, 5.01, 30.53], [0.65, 5.01, 30.49], [3.97, 7.41, 30.51], [2.25, 7.48, 28.84], [5.58, 7.41, 28.65], [0.77, 5.11, 26.95], [4.05, 4.99, 27.11], [0.71, 7.51, 27.02], [2.44, 7.56, 25.49]], "largest_force_eV_per_A": 0.056}, "notes_on_the_results": {"warnings": ["Ca₂SnO₄'s bare levels, and so the dipole, are those of its partly filled plane, and may be far from a real surface's. So may the line-up, where the crystals hardly bond.", "Ca₃BiN's bare levels, and so the dipole, are those of its partly filled plane, and may be far from a real surface's. So may the line-up, where the crystals hardly bond.", "In r²SCAN's narrower gaps the two crystals' bands overlap, so charge that passes between them may make the offsets too small.", "The comparison with measurements had no search of the whole zone, and took every spin–orbit shift from r²SCAN, so it doesn't test how the edges of Ca₃BiN are found here."]}, "run_times": ["structure search with the learned potential PET-MAD and D3 (161 atoms): 363 s on 16 vCPUs (AMD EPYC).", "r²SCAN+rVV10 potentials and edges of a bulk crystal in our DFT code, 2 runs (5 to 14 atoms): 5 to 17 s each on 16 vCPUs (AMD EPYC, Intel Xeon).", "HSE06 band edges of a bulk crystal in our DFT code, 2 runs (5 to 14 atoms): 7 to 13 s each on 16 vCPUs (AMD EPYC).", "r²SCAN+rVV10 relaxation of a slab in our DFT code, 3 runs (70 to 161 atoms): 84 to 752 s each on 16 vCPUs (AMD EPYC).", "r²SCAN+rVV10 single point of a slab in our DFT code, 3 runs (70 to 161 atoms): 37 to 229 s each on 16 vCPUs (AMD EPYC, Intel Xeon).", "HSE06 band edges of Ca₂SnO₄, at listed points and over the zone, in our DFT code (14 atoms): 14 s on 16 vCPUs (AMD EPYC).", "HSE06 band edges of Ca₃BiN, at listed points and over the zone, in our DFT code (5 atoms): 8 s on 16 vCPUs (AMD EPYC).", "HSE06 band edges of Ca₃BiN over the zone, without and with spin–orbit coupling, each started from r²SCAN, in our DFT code (5 atoms): 58 s on 16 vCPUs (Intel Xeon)."]}